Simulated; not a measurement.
{"formula": "KYTiO4", "space_group": "Pbcm", "property": "band gap", "method": {"name": "HSE06, without phonons or spin–orbit coupling, but for the values that name the coupling", "program": "dft"}, "notes": ["Coordinates of k are in the reciprocal axes of the conventional cell."], "values": {"band_gap_eV": 4.03, "gap_type": "direct", "valence_top_at": "zone-boundary point k = (0.5, 0, 0)", "conduction_bottom_at": "zone-boundary point k = (0.5, 0, 0)", "least_direct_gap_eV": 4.03, "band_gap_with_spin_orbit_eV": 4.03}, "structure": {"cell": {"a": 12.873, "b": 5.46, "c": 5.357}, "sites": [["K", "4d", 0.0951, 0.0223, 0.25], ["Y", "4d", 0.3985, 0.0269, 0.25], ["Ti", "4d", 0.2549, 0.5075, 0.25], ["O", "4c", 0.272, 0.25, 0], ["O", "4c", 0.6995, 0.25, 0], ["O", "4d", 0.1198, 0.5345, 0.25], ["O", "4d", 0.4389, 0.4278, 0.25]], "relaxed_in": "r²SCAN", "starting_structure": "a guess, made by putting other elements into another crystal's structure, and relaxing or resizing it with learned potentials"}, "ground_state": {"method": "r²SCAN", "program": "dft", "energy_above_hull_meV_per_atom": 0, "band_gap_eV": 2.85, "magnetic_order": "none"}, "notes_on_the_results": {"notes": ["The valence bands are as high at Γ, to within 0.01 eV.", "Spin–orbit coupling doesn't change the gap in r²SCAN on this structure, and so is taken not to change HSE06's."], "on_the_method": {"known_error": "In our tests on 35 oxides of early transition metals to which it gave over 4 eV, HSE06's gap was always wider than the measured one, mostly an edge of absorption, by 1.0 eV on average."}}, "run_times": {"this_property": ["HSE06 single point with band energies (28 atoms, 36 k-points, bands at 5 k-points): 43 s on 16 vCPUs (Intel Xeon).", "r²SCAN+SOC single point with band energies (28 atoms, 36 k-points, with a search for the band edges over many further k-points): 37 s on 16 vCPUs (Intel Xeon).", "Together these used 21 vCPU-minutes.", "Of these, the runs added for a study of the band edges with spin–orbit coupling (methods run: r²SCAN+SOC) used 9.9 vCPU-minutes.", "A calculation may also rest on runs that weren't added for it."]}}